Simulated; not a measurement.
{"property": "migration barrier, by several methods", "host": "Si", "host_structure": "diamond-cubic", "defect": "interstitial Ta", "charge": 1, "unpaired_electrons": 2, "definition": "The highest point of the lowest path that was found on which the guest can travel without end in at least one direction, counted from the defect's lowest form (a form is a relaxed local minimum), at a fixed charge and spin. As for diffusion in equilibrium, the path needn't pass through that form, though a guest that starts there has to get out of it first. The guest may take a host atom's site while that atom stays beside it (within 3.3 Å for the lowest form, unless the path has a lower one, and about 4.7 Å on the way, or 0.3 Å more in the larger cell). It leaves out the energy to form the defect, and any trapping at others. That path is r²SCAN's, for travel in all three dimensions. A rough first look in r²SCAN tried the charges +2, +1 and 0. This one was taken as the lowest of those over part of the gap. It needn't be the stable one at a given Fermi level.", "in_every_method": "The structures are r²SCAN's, in fixed supercells on the host's r²SCAN lattice, and the other methods' values are at those. A method shares the doubts of those that it builds on. There is no zero-point, thermal or spin–orbit term, and the two functionals have no added dispersion term. The number of unpaired electrons is held. A charged cell has a uniform background, and no correction, which would nearly cancel in a barrier.", "check_against_measurements": "The measured barriers were of guests and vacancies, mostly in silicon, all under 2.1 eV, and none of a halogen. RPA+ and CCSD(T) came no nearer than r²SCAN. The search can miss a lower form or path, which no later method would mend, and a measured barrier can include trapping or be along a harder direction.", "methods": [{"method": "r²SCAN", "program": "dft", "how": "Plane-wave PAW DFT, on the host's r²SCAN lattice, with the supercell fixed and all atoms free. Forms were relaxed from many starts and joined by climbing-image elastic bands, in r²SCAN at 420 eV, in 64 sites with 2×2×2 k-points. The search then went on from its low forms and hops in 216 sites with one mean-value k-point. In all it took 91 relaxations and 38 bands in r²SCAN. r²SCAN's barrier is from single points on the deciding structures, at 520 eV with 2×2×2 k-points. Those runs were made earlier, and aren't among the times below.", "known_error": "It missed 20 measured barriers in covalent semiconductors by 0.11 eV on average (at worst 0.75 too low).", "barrier_eV": 2.34}, {"method": "HSE06", "program": "dft", "how": "r²SCAN's value, plus the change from r²SCAN to HSE06 in self-consistent single points, in 64 sites at 520 eV with 2×2×2 k-points.", "known_error": "It missed 20 measured barriers in covalent semiconductors by 0.14 eV on average (at worst 0.76 too low).", "barrier_eV": 2.32}, {"method": "RPA+ on r²SCAN's orbitals", "program": "dft", "how": "r²SCAN's value, plus the change from r²SCAN to exact exchange with random-phase correlation and a local short-range correction, evaluated once on r²SCAN's orbitals. That is for the whole cell of 64 sites at 500 eV, without the cores' correlation, at the one k-point (½, ½, 0).", "known_error": "It missed 19 measured barriers in covalent semiconductors by 0.11 eV on average (at worst 0.78 too low). Another k-point moved its change by up to 0.24 eV in a test with a small gap, and by 0.03 or less in four others.", "doubts": ["Some of these results are doubtful; see the notes after them."], "barrier_eV": 2.4, "each_run_with_its_scf": ["9.7 minutes on 32 vCPUs, with 17 GiB", "8.4 minutes on 32 vCPUs, with 17 GiB"], "notes_on_the_results": {"doubts": ["r²SCAN's gap at that k-point is only 0.45 eV in one structure, and the RPA is unsure at small gaps."]}}, {"method": "RPA+ on HSE06's orbitals", "program": "dft", "how": "HSE06's value, plus the change from HSE06 to exact exchange with random-phase correlation and a local short-range correction, evaluated once on HSE06's orbitals. That is for the whole cell of 64 sites at 500 eV, without the cores' correlation, at the one k-point (½, ½, 0).", "known_error": "It missed 20 measured barriers in covalent semiconductors by 0.11 eV on average (at worst 0.77 too low). Other k-points moved its change by up to 0.05 eV in five hops in Si and Ge.", "barrier_eV": 2.4, "each_run_with_its_scf": ["13.3 minutes on 32 vCPUs, with 26 GiB", "13.1 minutes on 32 vCPUs, with 25 GiB"]}, {"method": "CCSD(T) embedded in RPA+", "program": "dft", "how": "The value in RPA+ on HSE06's orbitals, plus the change when coupled cluster with singles, doubles and perturbative triples replaces it for 56 electrons on and around 1 Ta and 7 Si, in the same cell and at the same k-point. It keeps about 8 to 11 virtual natural orbitals for each occupied one, with an MP2 correction for more. The rest of the crystal stays in RPA+.", "known_error": "It missed 20 measured barriers in covalent semiconductors by 0.11 eV on average (at worst 0.73 too low). A larger region or more virtual orbitals moved it by up to 0.03 eV in five simple closed-shell hops.", "doubts": ["Some of these results are doubtful; see the notes after them."], "barrier_eV": 2.64, "each_run_with_its_scf_and_rpa": ["63.0 minutes on 60 vCPUs, with 92 GiB", "53.4 minutes on 60 vCPUs, with 89 GiB"], "notes_on_the_results": {"doubts": ["The program warned of embedding_orbital_count_uncertain, as given below."]}}], "warnings_in_those_runs": {"correlation_precision": "With these settings, the correlated method runs partly below double precision.", "embedding_orbital_count_uncertain": "The ccsd_t region doesn't have a well-defined number of occupied orbitals, so its energy can jump between runs."}, "structures": {"about": "r²SCAN's places in the smaller cell, in Å, of the atoms near the change, at the minimum and then at the saddle, where like atoms are paired by nearness. The saddle needn't lie beside the minimum, so the arrows needn't show a single hop, and an atom's periodic image may be nearer to the guest than the place that is shown. A star marks CCSD(T)'s region.", "unit_cell_ang": [[5.444, 0.0, 0.0], [0.0, 5.444, 0.0], [0.0, 0.0, 5.444]], "supercell_ang": [[0.0, -10.888, 0.0], [-10.888, 0.0, 0.0], [0.0, 0.0, -10.888]], "atoms": ["Ta* 0.00 0.00 0.00 → 0.68 -0.68 -0.68", "Si* -1.42 1.42 1.41 → -1.31 1.31 1.33", "Si* 1.42 1.47 -1.42 → 1.29 1.55 -1.53", "Si* 0.00 -2.75 0.00 → 0.07 -2.91 0.18", "Si* -1.47 -1.42 -1.42 → -1.56 -1.29 -1.55", "Si* 2.75 0.00 0.00 → 2.91 -0.07 0.20", "Si* 1.42 -1.42 1.47 → 1.46 -1.45 1.63", "Si* 0.00 0.00 -2.75 → -0.11 0.09 -2.99", "Si 0.01 -0.01 2.80 → 0.01 -0.01 2.78", "Si -2.80 -0.01 -0.01 → -2.75 0.03 -0.02", "Si 0.01 2.81 -0.01 → -0.03 2.76 -0.02"]}, "run_times": ["r²SCAN single point, in the DFT code, 2 runs (65 atoms): 28 to 41 s each on 16 vCPUs (AMD EPYC).", "HSE06 single point, in the DFT code, 2 runs (65 atoms): 283 to 285 s each on 16 vCPUs (AMD EPYC).", "RPA+ single point on r²SCAN's orbitals, in the DFT code, 2 runs (65 atoms): 508 to 584 s each on 32 vCPUs (AMD EPYC).", "RPA+ single point on HSE06's orbitals, in the DFT code, 2 runs (65 atoms): 786 to 801 s each on 32 vCPUs (AMD EPYC).", "CCSD(T) within RPA+ single point on HSE06's orbitals, in the DFT code, 2 runs (65 atoms): 3,203 to 3,780 s each on 60 vCPUs (Intel Xeon)."]}